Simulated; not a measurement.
{"property": "segregation of a dopant, solute or vacancy to a planar fault", "host": "Ge", "host_structure": "diamond-cubic", "fault": "extrinsic stacking fault on (1 1 1)", "guest": "interstitial Na, at a charge of +1", "series": ["Interstitials at the extrinsic stacking fault on (1 1 1) in diamond-cubic Ge"], "definition": "A segregation energy is that of the cell with the guest at a site, less that with it at the reference, 9.4 Å from the fault's middle. A negative one means that the fault binds the guest. The cell has a uniform background of opposite charge, and no free carriers. The record is for this charge alone, which needn't be the stable one.", "method": "r²SCAN in VASP 6.6.1, with plane waves and PAW, in a fixed periodic cell of 168 sites, in which the faults lie 23 Å apart and the guest 13.9 Å from its images. The learned potential PET-MAD, which knows no charge, relaxed 16 starts, in the empty spheres and bonds near the fault and far from it. r²SCAN relaxed every atom from 12 starts, among them the potential's lowest forms, shaken and without symmetry. It took the PAW files Ge and Na_pv, and our own optimiser moved the atoms. Any Bader charges are critic2's, on VASP's grid, and any moments are within the PAW spheres. The plane waves had a cutoff of 350 eV, with Gaussian smearing of 0.01 eV, and energies are taken to zero width. The k-mesh was 2×2×1, shifted off Γ. Each final structure was run with and without spin, unless it had closed shells and a gap of over 0.4 eV, and the lower state kept. HSE06 and PBEsol repeated the main sites as single points on r²SCAN's structures, at 350 and 350 eV. The structures were scaled by 1.004 for PBEsol, which brings the pure host to that functional's own volume. HSE06 began from r²SCAN's spin, at the one k-point (¼, ¼, ¼) and with a coarser grid for the orbitals, and its energies add r²SCAN's change from those to its own mesh and grid. There is no spin–orbit coupling, and no vibration or temperature. Neighbours are listed out to 3.00 Å, or to 1.22 times the nearest one's distance if that is more. The clean fault's and the perfect crystal's values are from smaller cells, with their own meshes and cutoffs. VASP's warning BRMIX is harmless where it comes from starting a charged cell with neutral atoms' densities.", "known_errors": "No segregation energy has been checked against a measurement. Wider or longer cells moved ten guests' energies by 0.003 eV (3%) on average, and at most by 0.019. A search with about three times the starts, and harder shakes, changed one of 32 cases drawn at random by over 0.01 eV: an interstitial H, by 0.08. None of those guests had a lone pair. Any checks and tests that are quoted were made in another program, our DFT code, on like cells. On 33 cases in semiconductors, the two programs' segregation energies differed on average by 0.005 eV (2%) in r²SCAN and 0.004 (2%) in HSE06, and at most by 0.04 of 1.5 eV.", "segregation_energy_on_the_lowest_site_found_in_or_beside_the_fault_eV": {"r2SCAN": -0.542, "HSE06": -0.539, "PBEsol": -0.515}, "agreement": "The methods agree on the sign. They span 0.027, or 5% of their mean size.", "sites": [{"height_ang": -0.41, "segregation_energy_eV": {"r2SCAN": -0.034, "HSE06": -0.028, "PBEsol": -0.034}, "r2SCAN": {"neighbours_ang": "4 Ge at 2.609, 6 Ge at 2.892", "bader_charge_e": 0.8, "gap_on_a_mesh_that_misses_the_band_edges_eV": 0.86}}, {"height_ang": -3.3, "segregation_energy_eV": {"r2SCAN": -0.542, "HSE06": -0.539, "PBEsol": -0.515}, "r2SCAN": {"neighbours_ang": "3 Ge at 2.736, 3 Ge at 2.741, 3 Ge at 3.118, 3 Ge at 3.126", "bader_charge_e": 0.8, "gap_on_a_mesh_that_misses_the_band_edges_eV": 0.86}}, {"height_ang": -6.17, "segregation_energy_eV": {"r2SCAN": -0.021}, "r2SCAN": {"neighbours_ang": "4 Ge at 2.609, 6 Ge at 2.894", "bader_charge_e": 0.8, "gap_on_a_mesh_that_misses_the_band_edges_eV": 0.85}}, {"height_ang": -9.45, "role": "the reference", "stands_at_eV": 0.0, "r2SCAN": {"neighbours_ang": "2 Ge at 2.606, 2 Ge at 2.611, 1 Ge at 2.887, 4 Ge at 2.893, 1 Ge at 2.900", "bader_charge_e": 0.8, "gap_on_a_mesh_that_misses_the_band_edges_eV": 0.83}}, {"height_ang": -10.28, "segregation_energy_eV": {"r2SCAN": 0.001}, "r2SCAN": {"neighbours_ang": "1 Ge at 2.600, 3 Ge at 2.611, 3 Ge at 2.888, 3 Ge at 2.899", "bader_charge_e": 0.8, "gap_on_a_mesh_that_misses_the_band_edges_eV": 0.83}}], "clean_fault_r2SCAN": {"energy_mJ_per_m2": 71.8, "expansion_along_the_normal_ang": 0.043, "volume_for_each_site_ang3": 22.95}, "perfect_crystal_r2SCAN": {"space_group": "Fd-3m (227)", "unstrained_cell_to_which_the_indices_refer": {"a_ang": 5.68, "b_ang": 5.68, "c_ang": 5.68, "alpha": 90.0, "beta": 90.0, "gamma": 90.0}, "bulk_modulus_at_fixed_shape_and_sites_GPa": 73, "unstrained_gap_on_its_own_denser_mesh_eV": 0.37}, "structures_r2SCAN": {"about": "The atoms are those nearest the guest, in Å from it, with z along the fault's normal.", "cell_ang": [[12.049, -6.957, 0.0], [0.0, 13.913, 0.0], [0.0, 0.0, 22.998]], "at_a_height_of_-3.3_ang": ["Na 0.000 0.000 0.000", "Ge -2.097 1.213 -1.269", "Ge 0.002 -2.424 -1.270", "Ge 2.100 1.212 -1.270", "Ge 0.001 -2.423 1.283", "Ge -2.097 1.212 1.283", "Ge 2.099 1.211 1.283", "Ge -2.022 -1.167 -2.066", "Ge 2.023 -1.167 -2.066", "Ge 0.000 2.336 -2.066", "Ge -2.021 -1.167 2.078", "Ge 0.000 2.334 2.079", "Ge 2.022 -1.168 2.079"], "at_the_reference": ["Na 0.000 0.000 0.000", "Ge -2.124 -1.227 0.876", "Ge 0.005 0.003 -2.607", "Ge 0.005 2.459 0.875", "Ge 2.132 -1.226 0.875", "Ge -2.041 -1.179 -1.666", "Ge 0.007 2.365 -1.666", "Ge 2.051 -1.177 -1.666", "Ge 0.005 -2.357 1.680", "Ge -2.039 1.183 1.680", "Ge 2.048 1.182 1.678"]}, "run_times": ["r²SCAN relaxation of the perfect crystal, in VASP (2 atoms): 169 s on 16 vCPUs (AMD EPYC).", "r²SCAN relaxation of a fault, with single points of it and of the perfect crystal, in VASP (14 atoms): 325 s on 32 vCPUs (AMD EPYC).", "a search of a guest's sites and forms on the learned potential PET-MAD (168 atoms): 125 s on 16 vCPUs (AMD EPYC).", "r²SCAN runs of the wide cell without a guest, in VASP, 2 runs (168 atoms): 497 to 1,621 s each on 32 vCPUs (AMD EPYC).", "r²SCAN relaxation and single point of a guest at one site, in VASP, 12 runs (169 atoms): 1,010 to 4,443 s each on 32 vCPUs (AMD EPYC).", "HSE06 single points on r²SCAN's structures, in VASP, 3 runs (169 atoms): 1,699 to 2,482 s each on 32 vCPUs (AMD EPYC).", "PBEsol search for the perfect crystal's volume, in VASP (2 atoms): 15 s on 16 vCPUs (AMD EPYC).", "PBEsol single points on r²SCAN's structures, in VASP, 3 runs (169 atoms): 156 to 333 s each on 32 vCPUs (AMD EPYC)."]}